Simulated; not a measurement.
{"subject": "A substitution in water: the Si–N bond of Si(NHSiH₃)₃–NH₂, attacked in water by NH₃, with 3 further water molecules", "context": "The cluster is a free molecule that stands for one site of silicon nitride, with no lattice to hold it. The etchant is met in ammonia and the SC-1 clean. Clusters and etchants are crossed systematically, so this needn't be a workable etch, and one step's rate isn't a film's etch rate.", "cluster_smiles": "[SiH3]N[Si:1](N[SiH3])(N[SiH3])[NH2:2]", "etchant_smiles": "[NH3:3]", "numbered_atoms": "1 is the centre, 2 leaves it, and 3 or an atom like it attacks. Protons on N, O, S and halogens are free to move, so the names are of the starting forms.", "total_charge": 0, "method": {"search": "A learned potential (OrbMol-v2), with a correction for the solvent that we fitted to DFT, searched at random for the complexes, intermediates and saddles, with protons passing directly or by way of the other molecules. It kept only paths on which the named etchant breaks the named bond, though a water may bind the centre too, and which leave the cluster's other bonds whole. So an attack by another of the molecules, on another bond or on a capping group may be faster. Most of that search ran on a quicker network that we taught to copy the potential, which then refined the lowest. All structures are closed shells, so no path by way of radicals, or of the solid's own electrons and holes, was searched.", "structures_and_vibrations": "B3LYP-D4 in PySCF, in a C-PCM continuum of water with SMD's radii (but at least 2 Å for metals), then converged the lowest candidates, followed each saddle downhill to both its ends by relaxations in short steps, and gave the vibrations, by differences of its forces. Its basis is def2-SVP on H to F, and def2-TZVP on heavier atoms without the main groups' f functions, with diffuse functions on N, chalcogens and halogens. Every structure, vibration and energy here is from DFT or beyond. ", "energies": "Final energies are single points by PySCF, in the def2-TZVPD basis with density fitting, in SMD's continuum of water at 25 °C, with SMD18's radii for Br and I and at least 2 Å for each metal. Elements past Kr have def2's scalar-relativistic core potentials, and there is no other relativity, no spin–orbit coupling and no counterpoise correction. The second continuum is C-PCM, with 1.2 times the van der Waals radii (1.32 Å for H, and at least 2.4 Å for metals) and no surface tensions. The values in a vacuum are on the same structures. There most ions with two or more negative charges don't bind their last electrons, which only the basis holds in.", "charges_and_bond_orders": "Charges, Wiberg's bond orders (both in intrinsic atomic orbitals) and frontier levels are ωB97M-V's in SMD. Atoms are numbered by their lines in that point's own structure, and angles are in degrees.", "free_energies": "A free energy adds to each method's energy the zero-point and thermal terms of a rigid rotor and harmonic oscillator, with Grimme's free-rotor entropy for soft modes, at 1 mol/L. Each state is the lowest arrangement that was found for it, with no symmetry number or entropy of conformers, so values are for one bond. Changes of conformer and of hydrogen bonds, the moves of protons away from an intermediate's centre or within the reactants' and products' complexes, and a metal's uptake of water are all taken to be fast.", "barriers_and_rates": "The barrier is the largest rise in free energy along the path, from the separate reactants, their complex, or any intermediate that is reached before that rise's top. B3LYP-D4, with estimated thermal terms, judges which minima off the path are so reached. But where such a minimum seemed deep enough to raise the barrier, and its way in lay within about 30 kJ/mol of that top, ωB97M-V at 25 °C settles it for all methods. Every method's barrier is along the path that is lowest by ωB97M-V, which needn't be its own lowest. Rates are Eyring's, with no tunnelling or recrossing. The continuum is that of pure water at 25 °C at every temperature, which is a rough stand-in for a hot or concentrated bath, and its own entropy is counted in the energy. Bringing molecules together costs a gas's entropy here, so a barrier from the separate reactants probably grows too fast with temperature, by roughly 15 kJ/mol in 100 K, and these rates give no reliable activation energy."}, "known_errors": "These calculations missed their check against measurements, in every method. On 31 measured rates of molecules in water, ωB97M-V's barriers are 13 kJ/mol (17%) off on average, which is over a hundredfold in rate. It orders 49 of 53 clearly different pairs of molecules' rates rightly, but its differences are about as far off as the measured ones are large. Against 19 etch rates of Si, Ge and their compounds, each taken as one site's barrier, it's 27 kJ/mol (30%) off, and orders only 16 of 21 clear pairs rightly, so it doesn't predict selectivities. Its 22 activation energies are 30 kJ/mol (51%) too low on average. No molecule tested an oxidation, fluoride's attack on Si, or any bond of Si or Ge but Si–O, and nothing tested HfO₂, ZrO₂, a low-k film or any III–V compound but AlN. For Si–N bonds, ωB97M-V's barriers are 38 kJ/mol (40%) too low on average against six etch rates of silicon nitride, and they wrongly make it faster than silica in dilute HF. In our own tests, three new searches in place of the one, with an earlier and less thorough way of following them up, moved 102 barriers by 4 kJ/mol (6%) on average, 13 of them by over 10, and by at most 26. Converging and vibrating the structures again in a triple-zeta basis on every atom moved 21 smaller cases' barriers by 1.2 kJ/mol (1.4%) on average, and by at most 4. The forces leave out the grid's response. Adding it, on a finer grid, moved 34 structures' free energies by 0.3 kJ/mol on average (0.4% of a typical barrier), and by at most 3.", "separate_reactants": {"about": "The zero of every level is the cluster alone at 1 mol/L, and the etchant together with its waters at 1 mol/L, each in the continuum.", "cluster": {"centre": "Si2", "centre's_charge": 1.76, "centre's_neighbours": [{"atoms": "Si2–N1", "group": "NH₂, which leaves", "length_ang": 1.716, "bond_order": 0.82, "charge": -1.05, "hydrogen_bonds_accepted": 0}, {"atoms": "Si2–N3", "group": "NH(Si)", "length_ang": 1.729, "bond_order": 0.73, "charge": -1.2, "hydrogen_bonds_accepted": 0, "angle_from_the_leaving_atom": 116}, {"atoms": "Si2–N5", "group": "NH(Si)", "length_ang": 1.72, "bond_order": 0.76, "charge": -1.19, "hydrogen_bonds_accepted": 0, "angle_from_the_leaving_atom": 109}, {"atoms": "Si2–N7", "group": "NH(Si)", "length_ang": 1.724, "bond_order": 0.75, "charge": -1.2, "hydrogen_bonds_accepted": 0, "angle_from_the_leaving_atom": 110}], "highest_filled_eV": -9.426, "lowest_empty_eV": 0.859}, "etchant_with_its_waters": {"molecules": "NH₃ + 3 H₂O", "highest_filled_eV": -10.594, "imaginary_modes_counted_as_real_per_cm": ["14i"]}}, "mechanism": "associative: the centre takes a new group, and the bond breaks afterwards", "lowest_path_found": [{"point": "the reactants' complex", "molecules": "Si₄H₁₄N₄ + NH₃ + 3 H₂O", "free_energy_at_25_C_kJ_per_mol": {"ωB97M-V": 23.0, "PBE0-D3(BJ)": 17.4, "r²SCAN-D4": 19.5, "LC-ωPBE-D3(BJ)": 21.1, "ωB97M-V in C-PCM": 32.1}, "energy_without_thermal_terms_by_ωB97M-V_kJ_per_mol": -41.0, "centre": "Si3", "centre's_charge": 1.75, "centre's_neighbours": [{"atoms": "Si3–N8", "group": "NH₂, which leaves", "length_ang": 1.734, "bond_order": 0.77, "charge": -1.0, "hydrogen_bonds_accepted": 1}, {"atoms": "Si3–N2", "group": "NH(Si)", "length_ang": 1.721, "bond_order": 0.76, "charge": -1.19, "hydrogen_bonds_accepted": 0, "angle_from_the_leaving_atom": 115}, {"atoms": "Si3–N4", "group": "NH(Si)", "length_ang": 1.72, "bond_order": 0.76, "charge": -1.19, "hydrogen_bonds_accepted": 0, "angle_from_the_leaving_atom": 109}, {"atoms": "Si3–N6", "group": "NH(Si)", "length_ang": 1.719, "bond_order": 0.77, "charge": -1.18, "hydrogen_bonds_accepted": 0, "angle_from_the_leaving_atom": 107}]}, {"point": "saddle 1", "what": "Between the two ends of its descents, Si3–O11 forms and H28 moves from O11 to N9.", "unstable_mode_per_cm": "836i", "that_mode_mostly_changes": ["N9–H28", "O11–H28"], "free_energy_at_25_C_kJ_per_mol": {"ωB97M-V": 68.8, "PBE0-D3(BJ)": 63.2, "r²SCAN-D4": 56.3, "LC-ωPBE-D3(BJ)": 65.9, "ωB97M-V in C-PCM": 76.3}, "energy_without_thermal_terms_by_ωB97M-V_kJ_per_mol": 1.6, "centre": "Si3", "centre's_charge": 1.69, "centre's_neighbours": [{"atoms": "Si3–N8", "group": "NH₂, which leaves", "length_ang": 1.765, "bond_order": 0.72, "charge": -0.99, "hydrogen_bonds_accepted": 1}, {"atoms": "Si3–N2", "group": "NH(Si)", "length_ang": 1.742, "bond_order": 0.75, "charge": -1.17, "hydrogen_bonds_accepted": 0, "angle_from_the_leaving_atom": 119}, {"atoms": "Si3–N4", "group": "NH(Si)", "length_ang": 1.803, "bond_order": 0.63, "charge": -1.17, "hydrogen_bonds_accepted": 0, "angle_from_the_leaving_atom": 95}, {"atoms": "Si3–N6", "group": "NH(Si)", "length_ang": 1.743, "bond_order": 0.75, "charge": -1.17, "hydrogen_bonds_accepted": 0, "angle_from_the_leaving_atom": 118}, {"atoms": "Si3–O11", "group": "OH₂", "length_ang": 2.117, "bond_order": 0.3, "charge": -0.77, "hydrogen_bonds_accepted": 1, "angle_from_the_leaving_atom": 85}], "other_changing_bonds": [{"atoms": "N9–H28", "length_ang": 1.303, "bond_order": 0.43}, {"atoms": "O11–H28", "length_ang": 1.204, "bond_order": 0.44}]}, {"point": "intermediate 1", "what": "an adduct", "molecules": "Si₄H₁₅N₄O⁻ + NH₄⁺ + 2 H₂O", "free_energy_at_25_C_kJ_per_mol": {"ωB97M-V": 67.9, "PBE0-D3(BJ)": 63.3, "r²SCAN-D4": 57.5, "LC-ωPBE-D3(BJ)": 65.8, "ωB97M-V in C-PCM": 73.9}, "energy_without_thermal_terms_by_ωB97M-V_kJ_per_mol": -16.9, "centre": "Si3", "centre's_charge": 1.68, "centre's_neighbours": [{"atoms": "Si3–N8", "group": "NH₂, which leaves", "length_ang": 1.784, "bond_order": 0.69, "charge": -0.99, "hydrogen_bonds_accepted": 1}, {"atoms": "Si3–N2", "group": "NH(Si)", "length_ang": 1.759, "bond_order": 0.73, "charge": -1.17, "hydrogen_bonds_accepted": 0, "angle_from_the_leaving_atom": 119}, {"atoms": "Si3–N4", "group": "NH(Si)", "length_ang": 1.853, "bond_order": 0.56, "charge": -1.17, "hydrogen_bonds_accepted": 0, "angle_from_the_leaving_atom": 92}, {"atoms": "Si3–N6", "group": "NH(Si)", "length_ang": 1.76, "bond_order": 0.72, "charge": -1.17, "hydrogen_bonds_accepted": 0, "angle_from_the_leaving_atom": 119}, {"atoms": "Si3–O11", "group": "OH", "length_ang": 1.88, "bond_order": 0.45, "charge": -0.86, "hydrogen_bonds_accepted": 2, "angle_from_the_leaving_atom": 89}], "imaginary_modes_counted_as_real_per_cm": ["68i"]}, {"point": "saddle 2", "what": "Between the two ends of its descents, H34 moves from O12 to N8.", "unstable_mode_per_cm": "908i", "that_mode_mostly_changes": ["N8–H34", "O12–H34"], "free_energy_at_25_C_kJ_per_mol": {"ωB97M-V": 73.1, "PBE0-D3(BJ)": 63.3, "r²SCAN-D4": 52.7, "LC-ωPBE-D3(BJ)": 68.4, "ωB97M-V in C-PCM": 78.5}, "energy_without_thermal_terms_by_ωB97M-V_kJ_per_mol": -4.5, "centre": "Si3", "centre's_charge": 1.69, "centre's_neighbours": [{"atoms": "Si3–N8", "group": "NH₂, which leaves", "length_ang": 1.906, "bond_order": 0.53, "charge": -0.9, "hydrogen_bonds_accepted": 1}, {"atoms": "Si3–N2", "group": "NH(Si)", "length_ang": 1.761, "bond_order": 0.72, "charge": -1.17, "hydrogen_bonds_accepted": 0, "angle_from_the_leaving_atom": 90}, {"atoms": "Si3–N4", "group": "NH(Si)", "length_ang": 1.792, "bond_order": 0.66, "charge": -1.16, "hydrogen_bonds_accepted": 1, "angle_from_the_leaving_atom": 90}, {"atoms": "Si3–N6", "group": "NH(Si)", "length_ang": 1.759, "bond_order": 0.73, "charge": -1.17, "hydrogen_bonds_accepted": 0, "angle_from_the_leaving_atom": 93}, {"atoms": "Si3–O11", "group": "OH", "length_ang": 1.801, "bond_order": 0.5, "charge": -0.91, "hydrogen_bonds_accepted": 0, "angle_from_the_leaving_atom": 179}], "other_changing_bonds": [{"atoms": "N8–H34", "length_ang": 1.347, "bond_order": 0.4}, {"atoms": "O12–H34", "length_ang": 1.179, "bond_order": 0.47}]}, {"point": "intermediate 2", "what": "an adduct", "molecules": "Si₄H₁₆N₄O + NH₃ + 2 H₂O", "free_energy_at_25_C_kJ_per_mol": {"ωB97M-V": 9.6, "PBE0-D3(BJ)": 11.2, "r²SCAN-D4": 3.8, "LC-ωPBE-D3(BJ)": 12.2, "ωB97M-V in C-PCM": 11.1}, "energy_without_thermal_terms_by_ωB97M-V_kJ_per_mol": -69.9, "centre": "Si3", "centre's_charge": 1.71, "centre's_neighbours": [{"atoms": "Si3–N8", "group": "NH₃, which leaves", "length_ang": 2.118, "bond_order": 0.35, "charge": -0.77, "hydrogen_bonds_accepted": 0}, {"atoms": "Si3–N2", "group": "NH(Si)", "length_ang": 1.805, "bond_order": 0.61, "charge": -1.17, "hydrogen_bonds_accepted": 0, "angle_from_the_leaving_atom": 178}, {"atoms": "Si3–N4", "group": "NH(Si)", "length_ang": 1.749, "bond_order": 0.74, "charge": -1.17, "hydrogen_bonds_accepted": 0, "angle_from_the_leaving_atom": 85}, {"atoms": "Si3–N6", "group": "NH(Si)", "length_ang": 1.745, "bond_order": 0.75, "charge": -1.17, "hydrogen_bonds_accepted": 0, "angle_from_the_leaving_atom": 86}, {"atoms": "Si3–O12", "group": "OH", "length_ang": 1.683, "bond_order": 0.67, "charge": -0.9, "hydrogen_bonds_accepted": 1, "angle_from_the_leaving_atom": 87}]}, {"point": "saddle 3", "what": "Between the two ends of its descents, Si3–N9 forms.", "unstable_mode_per_cm": "70i", "that_mode_mostly_changes": ["Si3–N9"], "free_energy_at_25_C_kJ_per_mol": {"ωB97M-V": 66.3, "PBE0-D3(BJ)": 72.7, "r²SCAN-D4": 66.9, "LC-ωPBE-D3(BJ)": 67.4, "ωB97M-V in C-PCM": 76.6}, "energy_without_thermal_terms_by_ωB97M-V_kJ_per_mol": -11.6, "centre": "Si3", "centre's_charge": 1.7, "centre's_neighbours": [{"atoms": "Si3–N8", "group": "NH₃, which leaves", "length_ang": 2.025, "bond_order": 0.41, "charge": -0.74, "hydrogen_bonds_accepted": 0}, {"atoms": "Si3–N2", "group": "NH(Si)", "length_ang": 1.759, "bond_order": 0.68, "charge": -1.18, "hydrogen_bonds_accepted": 0, "angle_from_the_leaving_atom": 95}, {"atoms": "Si3–N4", "group": "NH(Si)", "length_ang": 1.805, "bond_order": 0.63, "charge": -1.17, "hydrogen_bonds_accepted": 0, "angle_from_the_leaving_atom": 164}, {"atoms": "Si3–N6", "group": "NH(Si)", "length_ang": 1.769, "bond_order": 0.71, "charge": -1.15, "hydrogen_bonds_accepted": 0, "angle_from_the_leaving_atom": 86}, {"atoms": "Si3–N9", "group": "NH₃", "length_ang": 2.794, "bond_order": 0.12, "charge": -0.83, "hydrogen_bonds_accepted": 0, "angle_from_the_leaving_atom": 82}, {"atoms": "Si3–O10", "group": "OH", "length_ang": 1.753, "bond_order": 0.59, "charge": -0.84, "hydrogen_bonds_accepted": 2, "angle_from_the_leaving_atom": 81}]}, {"point": "intermediate 3", "what": "an adduct", "molecules": "Si₄H₁₉N₅O + 2 H₂O", "free_energy_at_25_C_kJ_per_mol": {"ωB97M-V": 60.2, "PBE0-D3(BJ)": 63.0, "r²SCAN-D4": 58.7, "LC-ωPBE-D3(BJ)": 56.0, "ωB97M-V in C-PCM": 72.7}, "energy_without_thermal_terms_by_ωB97M-V_kJ_per_mol": -26.9, "centre": "Si3", "centre's_charge": 1.66, "centre's_neighbours": [{"atoms": "Si3–N8", "group": "NH₃, which leaves", "length_ang": 2.042, "bond_order": 0.4, "charge": -0.74, "hydrogen_bonds_accepted": 0}, {"atoms": "Si3–N2", "group": "NH(Si)", "length_ang": 1.804, "bond_order": 0.63, "charge": -1.17, "hydrogen_bonds_accepted": 0, "angle_from_the_leaving_atom": 92}, {"atoms": "Si3–N4", "group": "NH(Si)", "length_ang": 1.81, "bond_order": 0.63, "charge": -1.17, "hydrogen_bonds_accepted": 0, "angle_from_the_leaving_atom": 172}, {"atoms": "Si3–N6", "group": "NH(Si)", "length_ang": 1.816, "bond_order": 0.62, "charge": -1.17, "hydrogen_bonds_accepted": 0, "angle_from_the_leaving_atom": 87}, {"atoms": "Si3–N9", "group": "NH₃", "length_ang": 2.074, "bond_order": 0.38, "charge": -0.74, "hydrogen_bonds_accepted": 0, "angle_from_the_leaving_atom": 85}, {"atoms": "Si3–O10", "group": "OH", "length_ang": 1.811, "bond_order": 0.52, "charge": -0.85, "hydrogen_bonds_accepted": 2, "angle_from_the_leaving_atom": 82}], "imaginary_modes_counted_as_real_per_cm": ["53i"]}, {"point": "saddle 4", "what": "Between the two ends of its descents, Si3–N8 breaks.", "unstable_mode_per_cm": "75i", "that_mode_mostly_changes": ["Si3–N8"], "free_energy_at_25_C_kJ_per_mol": {"ωB97M-V": 65.0, "PBE0-D3(BJ)": 71.7, "r²SCAN-D4": 65.7, "LC-ωPBE-D3(BJ)": 66.4, "ωB97M-V in C-PCM": 73.6}, "energy_without_thermal_terms_by_ωB97M-V_kJ_per_mol": -10.7, "centre": "Si3", "centre's_charge": 1.7, "centre's_neighbours": [{"atoms": "Si3–N8", "group": "NH₃, which leaves", "length_ang": 2.78, "bond_order": 0.12, "charge": -0.83, "hydrogen_bonds_accepted": 0}, {"atoms": "Si3–N2", "group": "NH(Si)", "length_ang": 1.76, "bond_order": 0.68, "charge": -1.18, "hydrogen_bonds_accepted": 0, "angle_from_the_leaving_atom": 177}, {"atoms": "Si3–N4", "group": "NH(Si)", "length_ang": 1.805, "bond_order": 0.63, "charge": -1.17, "hydrogen_bonds_accepted": 0, "angle_from_the_leaving_atom": 82}, {"atoms": "Si3–N6", "group": "NH(Si)", "length_ang": 1.77, "bond_order": 0.71, "charge": -1.15, "hydrogen_bonds_accepted": 0, "angle_from_the_leaving_atom": 80}, {"atoms": "Si3–N9", "group": "NH₃", "length_ang": 2.026, "bond_order": 0.41, "charge": -0.74, "hydrogen_bonds_accepted": 0, "angle_from_the_leaving_atom": 82}, {"atoms": "Si3–O10", "group": "OH", "length_ang": 1.754, "bond_order": 0.59, "charge": -0.84, "hydrogen_bonds_accepted": 2, "angle_from_the_leaving_atom": 77}]}, {"point": "the products' complex", "molecules": "Si₄H₁₆N₄O + NH₃ + 2 H₂O", "free_energy_at_25_C_kJ_per_mol": {"ωB97M-V": 8.9, "PBE0-D3(BJ)": 10.8, "r²SCAN-D4": 3.3, "LC-ωPBE-D3(BJ)": 11.9, "ωB97M-V in C-PCM": 10.4}, "energy_without_thermal_terms_by_ωB97M-V_kJ_per_mol": -70.0, "centre": "Si3", "centre's_charge": 1.71, "centre's_neighbours": [{"atoms": "Si3–N8", "group": "NH₃, which leaves", "length_ang": 3.953, "bond_order": 0, "charge": -0.83, "hydrogen_bonds_accepted": 1}, {"atoms": "Si3–N2", "group": "NH(Si)", "length_ang": 1.745, "bond_order": 0.75, "charge": -1.17, "hydrogen_bonds_accepted": 0}, {"atoms": "Si3–N4", "group": "NH(Si)", "length_ang": 1.748, "bond_order": 0.74, "charge": -1.17, "hydrogen_bonds_accepted": 0}, {"atoms": "Si3–N6", "group": "NH(Si)", "length_ang": 1.805, "bond_order": 0.61, "charge": -1.17, "hydrogen_bonds_accepted": 0}, {"atoms": "Si3–N9", "group": "NH₃", "length_ang": 2.121, "bond_order": 0.35, "charge": -0.77, "hydrogen_bonds_accepted": 0}, {"atoms": "Si3–O10", "group": "OH", "length_ang": 1.684, "bond_order": 0.67, "charge": -0.9, "hydrogen_bonds_accepted": 1}]}], "barrier": {"at_25_C_kJ_per_mol": {"ωB97M-V": 73.1, "PBE0-D3(BJ)": 72.7, "r²SCAN-D4": 66.9, "LC-ωPBE-D3(BJ)": 68.4, "ωB97M-V in C-PCM": 78.5}, "range_over_the_methods_kJ_per_mol": 11.6, "that_range_as_percent_of_ωB97M-V's_barrier": 16, "by_ωB97M-V_it_runs": "from the separate reactants to saddle 2", "its_parts_by_ωB97M-V_kJ_per_mol": {"energy_in_a_vacuum": 21.6, "the_continuum": -26.2, "zero_point_energy": 11.9, "thermal_enthalpy": -8.9, "minus_T_times_entropy": 74.6}, "the_same_rise_by_the_structures'_B3LYP-D4_kJ_per_mol": 84.0}, "rates": [{"celsius": 25, "barrier_by_ωB97M-V_kJ_per_mol": 73.1, "log10_of_the_rate_per_second_with_1_mol_per_L_of_etchant": {"ωB97M-V": 0.0, "PBE0-D3(BJ)": 0.0, "r²SCAN-D4": 1.1, "LC-ωPBE-D3(BJ)": 0.8, "ωB97M-V in C-PCM": -1.0}, "log10_of_the_dilute_rate_constant_from_the_separate_reactants_by_ωB97M-V_L_per_mol_s": 0.0}, {"celsius": 80, "barrier_by_ωB97M-V_kJ_per_mol": 86.5, "log10_of_the_rate_per_second_with_1_mol_per_L_of_etchant": {"ωB97M-V": 0.1, "PBE0-D3(BJ)": 0.4, "r²SCAN-D4": 1.3, "LC-ωPBE-D3(BJ)": 0.8, "ωB97M-V in C-PCM": -0.7}}], "other_saddles_or_held_points": {"about": "These are the structures' own B3LYP-D4 energies, with no thermal terms, above the reactants' complex. None is on the paths above.", "list": [{"between": ["the reactants' complex", "an adduct"], "is_a_saddle": true, "energy_kJ_per_mol": 41.8, "changing_bonds_ang": ["Si–N 2.50"]}, {"between": ["the products' complex", "an adduct"], "is_a_saddle": true, "energy_kJ_per_mol": 42.0, "changing_bonds_ang": ["Si–N 2.51"]}, {"between": ["an adduct", "an adduct"], "is_a_saddle": true, "energy_kJ_per_mol": 63.3, "changing_bonds_ang": ["N–H 1.17", "O–H 1.39"]}, {"between": ["the reactants' complex", "an adduct"], "is_a_saddle": true, "energy_kJ_per_mol": 71.0, "changing_bonds_ang": ["Si–N 2.53", "N–H 1.09"]}, {"between": ["an adduct", "an adduct"], "is_a_saddle": true, "energy_kJ_per_mol": 73.3, "changing_bonds_ang": ["N–H 1.09", "O–H 1.23", "O–H 1.19"]}]}, "starts_in_the_search": 9905, "series": ["Si–NH₂, with NH₂ or NHSiH₃ on the centre, in which what changes is the number of NHSiH₃ groups on the centre", "Si(NHSiH₃)₃–NH₂ with each etchant"], "structures_ang": {"the separate cluster": ["N -1.683 1.967 0.838", "Si -0.598 0.756 0.290", "N 0.693 1.296 -0.725", "Si 1.184 0.576 -2.216", "N 0.126 0.011 1.661", "Si 1.791 -0.418 1.836", "N -1.451 -0.433 -0.621", "Si -1.485 -2.130 -0.303", "H -1.323 2.717 1.427", "H -2.371 2.342 0.186", "H 1.184 2.150 -0.459", "H 2.419 1.266 -2.667", "H 1.474 -0.873 -2.068", "H 0.166 0.707 -3.294", "H -0.473 -0.176 2.466", "H 2.691 0.764 1.925", "H 2.274 -1.250 0.705", "H 1.926 -1.196 3.094", "H -2.026 -0.116 -1.403", "H -2.265 -2.776 -1.390", "H -2.129 -2.464 0.996", "H -0.123 -2.722 -0.276"], "the reactants' complex": ["Si 3.508 1.452 -1.461", "N 2.678 0.968 -0.022", "Si 1.381 -0.159 0.071", "N 1.283 -0.933 -1.461", "Si -0.031 -0.829 -2.580", "N -0.068 0.718 0.368", "Si -0.300 2.418 0.128", "N 1.526 -1.362 1.311", "N -3.633 0.102 -0.197", "O -2.616 -1.188 2.044", "O -0.915 0.447 3.448", "O -0.738 -3.012 1.070", "H 4.306 0.353 -2.066", "H 4.435 2.552 -1.095", "H 2.571 1.939 -2.504", "H 3.026 1.370 0.850", "H 2.027 -1.586 -1.713", "H -1.297 -1.390 -2.036", "H -0.312 0.575 -2.972", "H 0.344 -1.603 -3.790", "H -0.907 0.178 0.585", "H 0.423 3.230 1.141", "H 0.161 2.865 -1.210", "H -1.752 2.692 0.253", "H 1.509 -1.023 2.275", "H 2.307 -2.013 1.216", "H -3.555 1.121 -0.152", "H -3.127 -0.193 -1.035", "H -4.620 -0.109 -0.360", "H -2.990 -0.718 1.242", "H -2.000 -1.864 1.678", "H -0.296 0.727 2.755", "H -1.553 -0.132 2.957", "H -0.858 -3.147 0.118", "H 0.082 -2.446 1.145"], "saddle 1": ["Si 2.710 -2.338 -0.015", "N 1.807 -1.083 0.739", "Si 0.355 -0.365 0.097", "N 0.596 -0.913 -1.604", "Si -0.369 -1.802 -2.704", "N 0.332 1.341 -0.260", "Si 0.140 2.046 -1.815", "N -1.190 -1.190 0.315", "N -2.098 1.654 2.115", "O -3.244 0.491 -0.518", "O 0.037 0.342 2.067", "O 2.111 1.956 2.829", "H 3.726 -2.798 0.972", "H 3.448 -1.911 -1.235", "H 1.896 -3.523 -0.399", "H 2.076 -0.855 1.694", "H -1.912 2.660 2.125", "H -0.862 -3.075 -2.106", "H 0.445 -2.136 -3.903", "H -1.587 -1.082 -3.177", "H 0.358 2.003 0.512", "H 0.038 3.519 -1.611", "H -1.096 1.615 -2.525", "H 1.275 1.813 -2.749", "H -2.617 1.434 1.253", "H -2.494 -0.135 -0.294", "H -1.274 -2.096 -0.145", "H -0.991 0.966 2.133", "H -2.700 1.441 2.914", "H -2.937 0.966 -1.304", "H 1.467 -0.589 -2.023", "H -0.011 -0.368 2.724", "H 1.364 1.369 2.552", "H 2.715 1.952 2.072", "H -1.512 -1.309 1.273"], "intermediate 1": ["Si 2.684 -2.359 -0.260", "N 1.919 -1.117 0.645", "Si 0.397 -0.337 0.234", "N 0.499 -0.905 -1.527", "Si -0.517 -1.823 -2.545", "N 0.345 1.352 -0.258", "Si 0.008 1.962 -1.824", "N -1.130 -1.225 0.484", "N -2.020 1.808 2.024", "O 2.184 2.041 2.735", "O 0.251 0.321 1.990", "O -3.207 0.439 -0.181", "H 3.797 -2.885 0.586", "H 3.308 -1.914 -1.538", "H 1.815 -3.522 -0.588", "H 2.300 -0.951 1.575", "H -1.788 2.794 1.865", "H -0.908 -3.127 -1.932", "H 0.192 -2.118 -3.821", "H -1.807 -1.163 -2.905", "H 0.424 2.060 0.469", "H -0.102 3.445 -1.691", "H -1.279 1.493 -2.408", "H 1.060 1.712 -2.848", "H -2.568 1.443 1.214", "H 1.481 1.397 2.445", "H -1.213 -2.127 0.016", "H -1.124 1.234 2.104", "H -2.574 1.732 2.882", "H 2.850 2.006 2.034", "H 1.326 -0.563 -2.016", "H 0.264 -0.380 2.657", "H -3.012 0.861 -1.032", "H -2.452 -0.217 -0.039", "H -1.404 -1.368 1.455"], "saddle 2": ["Si -0.192 -1.968 2.041", "N -0.778 -1.101 0.683", "Si -0.551 0.608 0.325", "N 0.678 1.045 -0.905", "Si 1.941 2.191 -0.606", "N -1.438 1.862 1.180", "Si -1.038 2.616 2.671", "N -1.867 0.489 -1.049", "N 2.018 -1.539 -1.056", "O 0.048 -3.229 -2.051", "O 0.692 0.751 1.620", "O -1.428 -1.216 -2.859", "H -0.723 -3.357 1.953", "H 1.296 -2.079 2.076", "H -0.608 -1.423 3.362", "H -1.404 -1.628 0.078", "H 1.559 -0.590 -1.020", "H 2.450 2.649 -1.929", "H 1.519 3.398 0.151", "H 3.087 1.582 0.119", "H -2.327 2.153 0.780", "H 0.206 3.431 2.657", "H -2.152 3.563 2.980", "H -0.942 1.695 3.836", "H -0.442 -3.668 -1.339", "H -2.782 0.236 -0.665", "H 2.821 -1.515 -1.692", "H 2.346 -1.797 -0.119", "H 1.313 -2.246 -1.393", "H -0.553 -2.475 -2.363", "H 0.331 1.088 -1.864", "H 1.511 0.252 1.506", "H -2.014 1.391 -1.509", "H -1.613 -0.407 -2.022", "H -0.966 -0.761 -3.578"], "intermediate 2": ["Si 0.225 -0.439 -2.961", "N -0.208 0.765 -1.826", "Si 0.077 0.730 -0.044", "N -1.612 0.906 0.374", "Si -2.929 0.654 -0.706", "N 1.173 2.087 -0.021", "Si 1.843 2.842 -1.417", "N 0.403 0.613 2.046", "N 2.296 -2.023 1.738", "O -1.250 -1.828 2.853", "O -1.153 -2.755 0.236", "O 0.711 -0.827 -0.134", "H 1.683 -0.737 -3.013", "H -0.463 -1.745 -2.764", "H -0.163 0.047 -4.318", "H -0.666 1.583 -2.224", "H -1.887 1.015 1.348", "H -3.060 1.681 -1.774", "H -2.928 -0.676 -1.375", "H -4.171 0.725 0.116", "H 1.518 2.449 0.866", "H 2.619 1.932 -2.300", "H 2.791 3.881 -0.922", "H 0.849 3.543 -2.275", "H 1.389 0.499 2.291", "H 0.076 1.446 2.542", "H 3.106 -1.495 2.071", "H 2.662 -2.886 1.330", "H 1.765 -2.297 2.568", "H -2.141 -1.498 3.043", "H -1.306 -2.184 1.934", "H -0.501 -2.051 -0.016", "H -1.943 -2.562 -0.291", "H -0.105 -0.193 2.439", "H 1.303 -1.201 0.588"], "saddle 3": ["Si 1.678 -2.581 -0.505", "N 1.266 -1.172 0.380", "Si 0.026 -0.010 -0.075", "N -1.340 -0.559 0.970", "Si -1.203 -1.734 2.207", "N -0.668 -0.756 -1.521", "Si -2.145 -1.633 -1.526", "N 1.216 1.034 -1.338", "N -1.816 1.963 -0.794", "O 0.437 1.331 0.977", "O 0.561 3.976 0.266", "O 3.044 1.657 1.762", "H 0.579 -3.574 -0.612", "H 2.132 -2.306 -1.899", "H 2.813 -3.244 0.198", "H 1.888 -0.925 1.147", "H -2.161 0.041 1.024", "H -0.877 -3.095 1.705", "H -0.184 -1.424 3.253", "H -2.517 -1.824 2.907", "H 2.104 1.501 1.499", "H -2.161 -2.876 -0.713", "H -3.360 -0.851 -1.167", "H -2.350 -2.068 -2.944", "H 0.717 1.792 -1.810", "H 1.619 0.441 -2.067", "H -2.088 2.618 -0.058", "H -2.669 1.497 -1.107", "H 2.000 1.462 -0.840", "H -1.492 2.531 -1.579", "H -0.130 1.319 1.761", "H 0.507 3.019 0.506", "H -0.275 -0.579 -2.443", "H 1.427 4.259 0.592", "H 3.423 0.770 1.845"], "intermediate 3": ["Si 1.516 -2.433 -0.492", "N 1.065 -1.048 0.399", "Si -0.170 0.164 -0.113", "N -1.481 -0.457 0.969", "Si -1.231 -1.651 2.168", "N -0.703 -0.802 -1.556", "Si -2.137 -1.731 -1.611", "N 1.155 1.085 -1.365", "N -1.480 1.666 -0.686", "O 0.443 1.399 1.060", "O 0.552 4.052 0.507", "O 3.101 1.600 1.559", "H 0.471 -3.479 -0.643", "H 2.027 -2.152 -1.868", "H 2.650 -3.082 0.236", "H 1.684 -0.799 1.167", "H -2.362 0.047 1.049", "H -0.910 -3.011 1.663", "H -0.188 -1.323 3.184", "H -2.513 -1.783 2.929", "H 2.130 1.488 1.389", "H -2.184 -2.909 -0.707", "H -3.392 -0.958 -1.360", "H -2.261 -2.266 -3.001", "H 0.755 1.478 -2.221", "H 1.858 0.404 -1.660", "H -1.797 2.211 0.120", "H -2.311 1.272 -1.131", "H 1.663 1.842 -0.901", "H -1.095 2.343 -1.349", "H -0.026 1.301 1.900", "H 0.517 3.084 0.726", "H -0.264 -0.652 -2.462", "H 1.421 4.342 0.820", "H 3.493 0.758 1.284"], "saddle 4": ["Si 2.145 -2.215 -0.711", "N 1.583 -0.851 0.162", "Si 0.032 -0.055 -0.083", "N -0.929 -0.785 1.259", "Si -0.269 -1.753 2.507", "N -0.723 -1.092 -1.302", "Si -1.908 -2.282 -0.939", "N -2.333 1.344 -0.500", "N 0.662 1.092 -1.629", "O 0.305 1.447 0.780", "O -0.414 3.944 -0.099", "O 2.876 2.380 1.005", "H 3.522 -2.525 -0.232", "H 1.324 -3.438 -0.522", "H 2.237 -1.993 -2.183", "H 2.264 -0.388 0.760", "H -1.847 -0.388 1.450", "H -1.361 -2.064 3.475", "H 0.279 -3.050 2.032", "H 0.823 -1.103 3.291", "H 2.796 3.340 1.097", "H -2.269 -2.904 -2.251", "H -1.459 -3.397 -0.067", "H -3.187 -1.763 -0.377", "H -2.322 1.871 -1.375", "H -2.614 2.003 0.229", "H 1.405 1.733 -1.339", "H -0.087 1.668 -2.022", "H -3.085 0.658 -0.587", "H 1.043 0.533 -2.397", "H -0.079 1.388 1.666", "H -0.159 3.038 0.206", "H -0.571 -0.932 -2.296", "H 0.377 4.483 0.050", "H 1.944 2.056 0.945"], "the products' complex": ["Si -0.397 -1.412 3.370", "N -0.423 -0.018 2.358", "Si -0.441 -0.045 0.613", "N -1.866 0.398 -0.297", "Si -2.755 -0.665 -1.318", "N -0.717 -1.823 0.467", "Si 0.357 -2.977 -0.199", "N 3.050 1.660 -0.122", "N -0.072 2.040 0.719", "O 1.022 -0.162 -0.213", "O 0.077 2.813 -2.215", "O 0.788 0.216 -2.880", "H 0.758 -2.319 3.143", "H -1.628 -2.245 3.304", "H -0.290 -0.913 4.772", "H -0.360 0.869 2.852", "H -2.133 1.377 -0.379", "H -1.936 -1.346 -2.358", "H -3.516 -1.722 -0.599", "H -3.758 0.175 -2.036", "H -1.592 -2.206 0.819", "H 0.638 -2.791 -1.650", "H 1.682 -3.044 0.479", "H -0.269 -4.324 -0.055", "H 3.881 1.230 -0.536", "H 3.329 2.001 0.800", "H 0.039 2.430 -0.228", "H -0.837 2.552 1.168", "H 2.837 2.486 -0.688", "H 0.776 2.269 1.243", "H 0.849 -0.040 -1.923", "H 0.326 1.912 -2.532", "H 0.792 3.390 -2.521", "H 0.054 -0.308 -3.233", "H 1.736 0.541 -0.125"]}, "run_times": ["search by a learned potential (OrbMol-v2) plus a model of solvation (35 atoms): 774 s on 32 vCPUs (AMD EPYC).", "convergence of saddles, with the descents to their ends, by B3LYP-D4 in C-PCM water, in PySCF, 9 runs (35 atoms): 360 to 1,449 s each on 16 vCPUs (AMD EPYC, Intel Xeon).", "relaxation of the lowest candidates by B3LYP-D4 in C-PCM water, in PySCF, 5 runs (35 atoms): 638 to 943 s each on 16 vCPUs (AMD EPYC, Intel Xeon).", "vibrations by B3LYP-D4 in C-PCM water, in PySCF, 9 runs (35 atoms): 1,027 to 1,498 s each on 32 vCPUs (AMD EPYC, Intel Xeon).", "def2-TZVPD single points in PySCF, in four functionals in SMD water, and in ωB97M-V also in C-PCM and a vacuum, 12 runs (35 atoms): 744 to 1,113 s each on 8 vCPUs (AMD EPYC, Intel Xeon).", "search by a learned potential (OrbMol-v2) plus a model of solvation, 2 runs (13 to 22 atoms): 248 to 445 s each on 16 vCPUs (AMD EPYC).", "relaxation of the lowest candidates by B3LYP-D4 in C-PCM water, in PySCF (22 atoms): 413 s on 8 vCPUs (AMD EPYC).", "vibrations by B3LYP-D4 in C-PCM water, in PySCF (22 atoms): 444 s on 16 vCPUs (AMD EPYC).", "relaxation of the lowest candidates by B3LYP-D4 in C-PCM water, in PySCF, 2 runs (4 to 13 atoms): 19 to 99 s each on 4 vCPUs (Intel Xeon).", "vibrations by B3LYP-D4 in C-PCM water, in PySCF, 2 runs (4 to 13 atoms): 12 to 175 s each on 4 vCPUs (AMD EPYC).", "search by a learned potential (OrbMol-v2) plus a model of solvation (4 atoms): 14 s on 4 vCPUs (AMD EPYC).", "def2-TZVPD single points in PySCF, in four functionals in SMD water, and in ωB97M-V also in C-PCM and a vacuum, 3 runs (4 to 22 atoms): 14 to 417 s each on 4 vCPUs (AMD EPYC)."]}